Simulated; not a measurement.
{"material": "Pnnm FeAs₂(010) on Fdd2 Ag₂O₃(010)", "family": "junctions of semiconductors and insulators", "design": {"substrate": "Ag2O3", "film": "FeAs2", "fit": 1}, "method": "One abrupt interface between two stoichiometric slabs in vacuum, at 0 K, with the film strained to the substrate. Indices are on the axes of each space group's standard setting. Each crystal was relaxed beforehand in r²SCAN+rVV10 in VASP. The learned potential PET-MAD ranked its faces and endings, and with D3 chose the arrangement, and but for magnetic metals and some other magnets set the film's thinning and inner displacements and each slab's far face, which DFT holds as they are. r²SCAN+rVV10 in our DFT code (PAW, 480 eV, dipole correction) relaxed up to 6 Å on each side of the interface, and the same atoms of each slab alone, for up to three pairs of endings. The values are those of the pair with the highest work of separation less the cost of its two cuts, which is the potential's less what the bare slabs gain in DFT. Band edges are those of the unstrained bulk crystals in HSE06, plus any spin–orbit shift from r²SCAN in VASP, lined up by the atoms' potentials in each slab's middle, and followed to the interface along any field there.", "check_against_measurements": {"summary": "The valence offsets were compared with published measurements on 103 pairs, whatever face was measured, and the conduction offsets on 40, many of them derived from measured gaps. They were 0.91 and 0.93 eV off (root mean square). Half of the valence offsets were within 0.38 eV, but 19 missed by over 1 eV, and the worst by 3.9 eV. Sorted afterwards, those with a face that is said to be made neutral by a partly filled plane, or with a warning of a field, did no better than predicting no change, and those with a gap of over 6 eV were about 1.2 eV off. The work and the dipole are unchecked. About a fifth of the library was added after this comparison: most of its magnets, ordered alloys and semimetals, every crystal of over 24 atoms, and those with Pr, Nd or a noble gas.", "properties": {"valence offset": {"bar": "missed, with a mean error in a change of 0.92 eV, against a bar of 0.35 and 1.76 for predicting no change", "least_change_taken_as_resolved": "0.95 eV"}, "conduction offset": {"bar": "missed, with a mean error in a change of 0.70 eV, against a bar of 0.35 and 1.42 for predicting no change", "least_change_taken_as_resolved": "0.95 eV"}}}, "known_limit": "Our DFT code often warns that a k-mesh, which is shifted off Γ, lacks the crystal's symmetry. For 107 bulk crystals with that warning, the HSE06 gaps were within 0.1 eV of VASP's. Its effect on the slabs is untested.", "warnings": ["FeAs₂ is taken to have no magnetic order, and so has no spin here, whether or not r²SCAN would give it a moment.", "Nothing tests how far the two crystals would react in time, or whether this interface could be grown. Other faces, endings or oxygen contents can give very different values."], "caution": "Some of these results are doubtful; see the notes after them.", "substrate": {"formula": "Ag2O3", "space_group": "Fdd2", "lattice_lengths_A": [10.478, 12.9, 3.621], "face": "(010)", "cells_in_the_ending": 1, "outer_planes_before_relaxing": "O, Ag at 0.5 Å, O at 1.1 Å, Ag at 1.7 Å", "on_the_relaxed_bare_face": "each element's outermost atom lies at a depth of 0.0 Å for O and 0.5 Å for Ag", "hse06_gap_eV": 1.7, "r2scan_rvv10_gap_without_spin_orbit_coupling_eV": 0.71, "spin_orbit_coupling_included": true, "bare_ionisation_energy_eV": 7.61, "bare_electron_affinity_eV": 5.91}, "film": {"formula": "FeAs2", "space_group": "Pnnm", "lattice_lengths_A": [5.241, 5.952, 2.864], "face": "(010)", "cells_in_the_ending": 1, "outer_planes_before_relaxing": "As, Fe at 0.8 Å, As at 1.6 Å, As at 3.0 Å", "on_the_relaxed_bare_face": "each element's outermost atom lies at a depth of 0.0 Å for As and 1.0 Å for Fe", "note": "The lattice lengths are the unstrained crystal's, and the bare levels the strained film's.", "hse06_gap_eV": 1.32, "r2scan_rvv10_gap_without_spin_orbit_coupling_eV": 0.52, "spin_orbit_coupling_included": true, "bare_ionisation_energy_eV": 5.92, "bare_electron_affinity_eV": 4.6}, "fit": "5 cells of FeAs₂(010) on 4 of Ag₂O₃(010), with [102] along [10-3], in 75.9 Å² and 260 atoms; the film is strained by +4.1% and −2.9% in the plane and +0.2% along its normal", "values": {"valence_offset_eV": 0.53, "conduction_offset_eV": 0.15, "work_of_separation_J_per_m2": 4.41, "shortest_distance_across_A": 1.67, "interface_dipole_eV": -1.16, "alignment": "staggered (type II), with the lower conduction edge in Ag₂O₃ and the higher valence edge in FeAs₂"}, "standard_errors": {}, "definitions": {"valence_offset_eV": "The film's valence edge less the substrate's.", "conduction_offset_eV": "The film's conduction edge less the substrate's.", "work_of_separation_J_per_m2": "The energy to part the interface into two relaxed slabs, with the film still strained.", "shortest_distance_across_A": "The shortest distance between an atom of the substrate and one of the film.", "interface_dipole_eV": "How far joining raises the film's levels against the substrate's, from where a common vacuum level puts them."}, "search": ["the learned potential PET-MAD, with D3's dispersion, relaxed 32 placings, and has a work of separation of 4.86 J/m² for this one", "Ag₂O₃ ends, before relaxing and in one cell of its face, in O, Ag at 0.5 Å, O at 1.1 Å, Ag at 1.7 Å", "FeAs₂ ends, before relaxing and in one cell of its face, in As, Fe at 0.8 Å, As at 1.6 Å, As at 3.0 Å"], "other_endings": [], "bonding": "shortest distance across 1.67 Å (As–O, the film's atom first); contacts within 1.17 times their covalent radii and 0.7 Å of both atoms' shortest: As–O 10.5 per nm² at 1.67–1.84 Å, Fe–O 6.6 per nm² at 1.74–1.92 Å", "structure": {"cell_A": [[-5.431, 5.239, 0.0], [-9.052, -5.239, 0.0], [0.0, 0.0, 60.48]], "symbols": "O Ag O Ag O O Ag O Ag O O Ag O Ag O O Ag O Ag O O Ag O Ag O O Ag O Ag O O Ag O Ag O O Ag O Ag O O Ag O Ag O O Ag O Ag O O Ag O Ag O O Ag O Ag O O Ag O Ag O O Ag O Ag O O Ag O Ag O O Ag O Ag O O Ag O Ag O O Ag O Ag O O Ag O Ag O O Ag O Ag O O Ag O Ag O O Ag O Ag O O Ag O Ag O O Ag O Ag O O Ag O Ag O O Ag O Ag O O Ag O Ag O O Ag O Ag O As Fe As As Fe As As Fe As As Fe As As Fe As As Fe As As Fe As As Fe As As Fe As As Fe As As Fe As As Fe As As Fe As As Fe As As Fe As As Fe As As Fe As As Fe As As Fe As As Fe As As Fe As As Fe As As Fe As As Fe As As Fe As As Fe As As Fe As As Fe As As Fe As As Fe As As Fe As As Fe As As Fe As As Fe As As Fe As As Fe As As Fe As As Fe As As Fe As As Fe As", "substrate_atoms": 140, "positions_from_the_learned_potential_A": [[-8.25, 2.63, 7.54], [-4.2, -1.3, 8.01], [-9.26, 0.02, 8.28], [-8.07, 1.44, 9.1], [-4.86, -2.46, 9.69], [-7.66, 0.18, 10.7], [-5.43, -1.25, 11.18], [-8.5, 2.62, 11.81], [-10.88, 1.22, 12.39], [-5.84, -0.18, 12.85], [-4.94, -2.8, 13.95], [-6.33, -1.38, 14.41], [-7.58, -0.0, 15.01], [-9.95, 1.38, 15.61], [-8.56, 2.8, 16.07], [-9.47, 0.18, 17.17], [-3.62, -1.24, 17.63], [-4.87, -2.62, 18.24], [-9.05, 1.24, 18.84], [-4.03, -0.18, 19.3], [-8.56, 2.44, 20.4], [-4.52, -1.38, 20.86], [-9.4, -0.0, 21.46], [-8.14, 1.38, 22.06], [-4.94, -2.44, 22.52], [-7.66, 0.18, 23.62], [-5.43, -1.23, 24.09], [-8.5, 2.6, 24.76], [-10.73, 1.14, 25.3], [-5.78, -0.18, 25.79], [-10.31, 1.92, 27.09], [-6.99, -1.58, 26.98], [-6.22, -1.0, 29.01], [-8.56, 1.36, 28.23], [-7.0, 1.47, 29.62], [-4.63, 2.63, 7.54], [-6.01, 3.94, 8.01], [-5.64, 0.02, 8.28], [-4.45, 1.44, 9.1], [-6.67, 2.78, 9.69], [-4.04, 0.18, 10.7], [-7.24, 3.99, 11.18], [-4.88, 2.62, 11.81], [-7.26, 1.22, 12.39], [-2.22, -0.18, 12.85], [-6.75, 2.44, 13.95], [-2.71, -1.38, 14.41], [-3.96, -0.0, 15.01], [-6.33, 1.38, 15.61], [-4.94, 2.8, 16.07], [-5.84, 0.18, 17.17], [-5.43, 4.0, 17.63], [-6.68, 2.62, 18.24], [-5.43, 1.24, 18.84], [-0.41, -0.18, 19.3], [-4.94, 2.44, 20.4], [-6.33, 3.86, 20.86], [-5.77, -0.0, 21.46], [-4.52, 1.38, 22.06], [-6.75, 2.8, 22.52], [-4.03, 0.18, 23.62], [-7.25, 4.01, 24.09], [-4.91, 2.63, 24.82], [-7.22, 1.18, 25.3], [-2.26, -0.21, 25.83], [-6.99, 2.02, 27.07], [-3.77, -1.55, 26.7], [-3.34, -1.05, 28.99], [-5.09, 1.17, 28.56], [-2.91, 2.56, 30.25], [-10.06, -2.61, 7.54], [-11.44, -1.3, 8.01], [-2.02, 0.02, 8.28], [-9.88, -3.8, 9.1], [-3.05, 2.78, 9.69], [-0.42, 0.18, 10.7], [-12.67, -1.25, 11.18], [-10.32, -2.62, 11.81], [-3.64, 1.22, 12.39], [-13.09, -0.18, 12.85], [-3.13, 2.44, 13.95], [-4.52, 3.86, 14.41], [-0.34, -0.0, 15.01], [-2.71, 1.38, 15.61], [-10.37, -2.44, 16.07], [-2.22, 0.18, 17.17], [-10.86, -1.24, 17.63], [-3.06, 2.62, 18.24], [-1.81, 1.24, 18.84], [-11.28, -0.18, 19.3], [-10.37, -2.8, 20.4], [-11.76, -1.38, 20.86], [-2.15, -0.0, 21.46], [-9.95, -3.86, 22.06], [-3.13, 2.8, 22.52], [-0.41, 0.18, 23.62], [-12.69, -1.22, 24.11], [-10.34, -2.63, 24.75], [-3.64, 1.19, 25.35], [-13.19, -0.25, 25.87], [-3.42, 1.99, 27.2], [-5.55, 3.54, 26.82], [-5.64, 4.32, 28.98], [-2.04, 0.57, 28.3], [-7.72, -3.61, 29.57], [-6.44, -2.61, 7.54], [-7.82, -1.3, 8.01], [-12.88, 0.02, 8.28], [-11.69, 1.44, 9.1], [-8.48, -2.46, 9.69], [-11.28, 0.18, 10.7], [-9.05, -1.25, 11.18], [-6.69, -2.62, 11.81], [-9.07, -4.02, 12.39], [-9.47, -0.18, 12.85], [-8.56, -2.8, 13.95], [-9.95, -1.38, 14.41], [-11.21, -0.0, 15.01], [-8.14, -3.86, 15.61], [-6.75, -2.44, 16.07], [-13.09, 0.18, 17.17], [-7.24, -1.24, 17.63], [-8.49, -2.62, 18.24], [-7.24, -4.0, 18.84], [-7.66, -0.18, 19.3], [-6.75, -2.8, 20.4], [-8.14, -1.38, 20.86], [-13.02, -0.0, 21.46], [-11.76, 1.38, 22.06], [-8.56, -2.44, 22.52], [-11.28, 0.18, 23.62], [-9.05, -1.25, 24.1], [-6.61, -2.66, 24.87], [-9.05, -4.02, 25.34], [-9.48, -0.33, 25.84], [-8.64, -2.98, 27.23], [-11.03, -1.67, 26.76], [-9.4, -1.46, 29.47], [-12.17, 0.59, 27.72], [-10.04, 1.0, 29.7], [-7.69, -4.2, 52.94], [-5.56, 4.68, 51.99], [-4.21, 2.95, 51.3], [-9.08, -4.93, 49.91], [-4.28, 1.99, 49.13], [-5.63, 3.66, 48.31], [-7.61, -4.18, 46.99], [-5.55, 4.61, 46.17], [-4.2, 2.92, 45.35], [-9.09, -4.94, 44.01], [-4.27, 1.99, 43.19], [-5.62, 3.67, 42.37], [-7.61, -4.18, 41.03], [-5.55, 4.61, 40.21], [-4.2, 2.92, 39.38], [-9.09, -4.94, 38.05], [-4.27, 1.99, 37.23], [-5.62, 3.67, 36.4], [-7.61, -4.19, 35.09], [-5.54, 4.62, 34.25], [-4.2, 2.94, 33.43], [-9.13, -4.76, 32.12], [-4.28, 2.04, 31.3], [-5.58, 3.76, 30.59], [-1.53, 1.04, 52.94], [-3.02, -0.56, 51.99], [-7.11, 2.95, 51.3], [-2.92, 0.31, 49.91], [-7.17, 1.99, 49.13], [-3.1, -1.58, 48.31], [-1.45, 1.06, 46.99], [-3.01, -0.63, 46.17], [-7.1, 2.92, 45.35], [-2.93, 0.3, 44.01], [-7.17, 1.99, 43.19], [-3.08, -1.57, 42.37], [-1.45, 1.06, 41.03], [-3.01, -0.63, 40.21], [-7.1, 2.92, 39.38], [-2.93, 0.3, 38.05], [-7.17, 1.99, 37.23], [-3.08, -1.57, 36.4], [-1.46, 1.04, 35.1], [-3.02, -0.65, 34.28], [-7.08, 2.92, 33.48], [-3.01, 0.27, 32.2], [-7.16, 1.98, 31.27], [-3.22, -1.56, 30.61], [-4.43, 1.04, 52.94], [-5.92, -0.56, 51.99], [-4.57, -2.29, 51.3], [-5.82, 0.31, 49.91], [-10.07, 1.99, 49.13], [-5.99, -1.58, 48.31], [-4.35, 1.06, 46.99], [-5.91, -0.63, 46.17], [-4.56, -2.32, 45.35], [-5.83, 0.3, 44.01], [-10.07, 1.99, 43.19], [-5.98, -1.57, 42.37], [-4.35, 1.06, 41.03], [-5.91, -0.63, 40.21], [-4.56, -2.32, 39.38], [-5.83, 0.3, 38.05], [-10.07, 1.99, 37.23], [-5.98, -1.57, 36.4], [-4.34, 1.06, 35.08], [-5.89, -0.63, 34.27], [-4.57, -2.34, 33.49], [-5.78, 0.35, 32.15], [-10.0, 1.96, 31.36], [-6.15, -1.53, 30.59], [-7.33, 1.04, 52.94], [-8.82, -0.56, 51.99], [-7.47, -2.29, 51.3], [-8.72, 0.31, 49.91], [-7.53, -3.25, 49.13], [-8.89, -1.58, 48.31], [-7.25, 1.06, 46.99], [-8.81, -0.63, 46.17], [-7.46, -2.32, 45.35], [-8.73, 0.3, 44.01], [-7.53, -3.25, 43.19], [-8.88, -1.57, 42.37], [-7.25, 1.06, 41.03], [-8.81, -0.63, 40.21], [-7.46, -2.32, 39.38], [-8.73, 0.3, 38.05], [-7.53, -3.25, 37.23], [-8.88, -1.57, 36.4], [-7.23, 1.05, 35.1], [-8.78, -0.63, 34.25], [-7.43, -2.35, 33.47], [-8.61, 0.51, 32.31], [-7.43, -3.26, 31.38], [-9.25, -3.19, 28.87], [-10.22, 1.04, 52.94], [-11.71, -0.56, 51.99], [-10.37, -2.29, 51.3], [-11.61, 0.31, 49.91], [-10.43, -3.25, 49.13], [-11.79, -1.58, 48.31], [-10.14, 1.06, 46.99], [-11.7, -0.63, 46.17], [-10.35, -2.32, 45.35], [-11.62, 0.3, 44.01], [-10.43, -3.25, 43.19], [-11.77, -1.57, 42.37], [-10.14, 1.06, 41.03], [-11.7, -0.63, 40.21], [-10.35, -2.32, 39.38], [-11.62, 0.3, 38.05], [-10.43, -3.25, 37.23], [-11.77, -1.57, 36.4], [-10.16, 1.03, 35.09], [-11.69, -0.64, 34.23], [-10.36, -2.34, 33.46], [-11.56, 0.32, 32.1], [-10.79, -3.3, 31.4], [-10.95, -0.54, 29.64]], "relaxed_positions_A": [[-8.25, 2.63, 7.54], [-4.2, -1.3, 8.01], [-9.26, 0.02, 8.28], [-8.07, 1.44, 9.1], [-4.86, -2.46, 9.69], [-7.66, 0.18, 10.7], [-5.43, -1.25, 11.18], [-8.5, 2.62, 11.81], [-10.88, 1.22, 12.39], [-5.84, -0.18, 12.85], [-4.94, -2.8, 13.95], [-6.33, -1.38, 14.41], [-7.58, 0.0, 15.01], [-9.95, 1.38, 15.61], [-8.56, 2.8, 16.07], [-9.47, 0.18, 17.17], [-3.62, -1.24, 17.63], [-4.87, -2.62, 18.24], [-9.05, 1.24, 18.84], [-4.03, -0.18, 19.3], [-8.56, 2.44, 20.4], [-4.52, -1.38, 20.86], [-9.4, 0.0, 21.46], [-8.14, 1.38, 22.06], [-4.94, -2.44, 22.52], [-7.66, 0.18, 23.62], [-5.44, -1.24, 24.1], [-8.52, 2.62, 24.76], [-10.7, 1.14, 25.29], [-5.88, -0.22, 25.8], [-10.27, 1.85, 27.11], [-7.24, -1.52, 26.99], [-6.0, -1.18, 28.99], [-8.53, 1.46, 28.25], [-6.95, 1.33, 29.6], [-4.63, 2.63, 7.54], [-6.01, 3.94, 8.01], [-5.64, 0.02, 8.28], [-4.45, 1.44, 9.1], [-6.67, 2.78, 9.69], [-4.04, 0.18, 10.7], [-7.24, 3.99, 11.18], [-4.88, 2.62, 11.81], [-7.26, 1.22, 12.39], [-2.22, -0.18, 12.85], [-6.75, 2.44, 13.95], [-2.71, -1.38, 14.41], [-3.96, 0.0, 15.01], [-6.33, 1.38, 15.61], [-4.94, 2.8, 16.07], [-5.84, 0.18, 17.17], [-5.43, 4.0, 17.63], [-6.68, 2.62, 18.24], [-5.43, 1.24, 18.84], [-0.41, -0.18, 19.3], [-4.94, 2.44, 20.4], [-6.33, 3.86, 20.86], [-5.77, 0.0, 21.46], [-4.52, 1.38, 22.06], [-6.75, 2.8, 22.52], [-4.03, 0.18, 23.62], [-7.26, 4.0, 24.1], [-4.9, 2.66, 24.8], [-7.24, 1.19, 25.3], [-2.3, -0.21, 25.79], [-6.95, 2.0, 27.08], [-3.99, -1.4, 26.79], [-3.17, -1.08, 29.1], [-5.06, 1.03, 28.39], [-2.84, 2.69, 30.45], [-10.06, -2.61, 7.54], [-11.44, -1.3, 8.01], [-2.02, 0.02, 8.28], [-9.88, -3.8, 9.1], [-3.05, 2.78, 9.69], [-0.42, 0.18, 10.7], [-12.67, -1.25, 11.18], [-10.32, -2.62, 11.81], [-3.64, 1.22, 12.39], [-13.09, -0.18, 12.85], [-3.13, 2.44, 13.95], [-4.52, 3.86, 14.41], [-0.34, 0.0, 15.01], [-2.71, 1.38, 15.61], [-10.37, -2.44, 16.07], [-2.22, 0.18, 17.17], [-10.86, -1.24, 17.63], [-3.06, 2.62, 18.24], [-1.81, 1.24, 18.84], [-11.28, -0.18, 19.3], [-10.37, -2.8, 20.4], [-11.76, -1.38, 20.86], [-2.15, 0.0, 21.46], [-9.95, -3.86, 22.06], [-3.13, 2.8, 22.52], [-0.41, 0.18, 23.62], [-12.68, -1.21, 24.1], [-10.33, -2.63, 24.74], [-3.64, 1.21, 25.31], [-13.21, -0.22, 25.86], [-3.36, 1.95, 27.17], [-5.51, 3.53, 26.84], [-5.44, 4.24, 29.03], [-1.86, 0.35, 27.98], [-7.74, -3.5, 29.63], [-6.44, -2.61, 7.54], [-7.82, -1.3, 8.01], [-12.88, 0.02, 8.28], [-11.69, 1.44, 9.1], [-8.48, -2.46, 9.69], [-11.28, 0.18, 10.7], [-9.05, -1.25, 11.18], [-6.69, -2.62, 11.81], [-9.07, -4.02, 12.39], [-9.47, -0.18, 12.85], [-8.56, -2.8, 13.95], [-9.95, -1.38, 14.41], [-11.21, 0.0, 15.01], [-8.14, -3.86, 15.61], [-6.75, -2.44, 16.07], [-13.09, 0.18, 17.17], [-7.24, -1.24, 17.63], [-8.49, -2.62, 18.24], [-7.24, -4.0, 18.84], [-7.66, -0.18, 19.3], [-6.75, -2.8, 20.4], [-8.14, -1.38, 20.86], [-13.02, 0.0, 21.46], [-11.76, 1.38, 22.06], [-8.56, -2.44, 22.52], [-11.28, 0.18, 23.62], [-9.03, -1.27, 24.1], [-6.6, -2.67, 24.89], [-9.08, -4.03, 25.35], [-9.46, -0.36, 25.84], [-8.83, -3.06, 27.35], [-11.03, -1.64, 26.78], [-9.4, -1.41, 29.48], [-12.23, 0.72, 27.73], [-10.03, 1.07, 29.67], [-7.63, -4.31, 53.01], [-5.5, 4.57, 52.06], [-4.15, 2.84, 51.37], [-9.02, -5.04, 49.98], [-4.22, 1.88, 49.2], [-5.57, 3.55, 48.38], [-7.55, -4.29, 47.06], [-5.49, 4.5, 46.24], [-4.14, 2.81, 45.42], [-9.03, -5.05, 44.08], [-4.21, 1.88, 43.26], [-5.56, 3.56, 42.44], [-7.55, -4.29, 41.1], [-5.49, 4.5, 40.28], [-4.14, 2.81, 39.45], [-9.03, -5.05, 38.12], [-4.21, 1.88, 37.3], [-5.56, 3.56, 36.47], [-7.55, -4.3, 35.14], [-5.48, 4.53, 34.31], [-4.14, 2.85, 33.49], [-9.03, -4.86, 32.13], [-4.19, 1.97, 31.38], [-5.54, 3.66, 30.62], [-1.47, 0.93, 53.01], [-2.96, -0.67, 52.06], [-7.05, 2.84, 51.37], [-2.87, 0.2, 49.98], [-7.12, 1.88, 49.2], [-3.04, -1.69, 48.38], [-1.4, 0.95, 47.06], [-2.95, -0.74, 46.24], [-7.04, 2.81, 45.42], [-2.87, 0.19, 44.08], [-7.11, 1.88, 43.26], [-3.03, -1.68, 42.44], [-1.4, 0.95, 41.1], [-2.95, -0.74, 40.28], [-7.04, 2.81, 39.45], [-2.87, 0.19, 38.12], [-7.11, 1.88, 37.3], [-3.03, -1.68, 36.47], [-1.41, 0.93, 35.16], [-2.96, -0.76, 34.35], [-6.99, 2.83, 33.53], [-2.95, 0.15, 32.27], [-7.08, 1.89, 31.3], [-3.1, -1.66, 30.67], [-4.37, 0.93, 53.01], [-5.86, -0.67, 52.06], [-4.51, -2.4, 51.37], [-5.76, 0.2, 49.98], [-10.01, 1.88, 49.2], [-5.94, -1.69, 48.38], [-4.29, 0.95, 47.06], [-5.85, -0.74, 46.24], [-4.5, -2.43, 45.42], [-5.77, 0.19, 44.08], [-10.01, 1.88, 43.26], [-5.92, -1.68, 42.44], [-4.29, 0.95, 41.1], [-5.85, -0.74, 40.28], [-4.5, -2.43, 39.45], [-5.77, 0.19, 38.12], [-10.01, 1.88, 37.3], [-5.92, -1.68, 36.47], [-4.3, 0.94, 35.14], [-5.83, -0.74, 34.32], [-4.47, -2.44, 33.55], [-5.71, 0.22, 32.16], [-9.88, 1.88, 31.4], [-5.99, -1.65, 30.59], [-7.27, 0.93, 53.01], [-8.76, -0.67, 52.06], [-7.41, -2.4, 51.37], [-8.66, 0.2, 49.98], [-7.48, -3.36, 49.2], [-8.83, -1.69, 48.38], [-7.19, 0.95, 47.06], [-8.75, -0.74, 46.24], [-7.4, -2.43, 45.42], [-8.67, 0.19, 44.08], [-7.47, -3.36, 43.26], [-8.82, -1.68, 42.44], [-7.19, 0.95, 41.1], [-8.75, -0.74, 40.28], [-7.4, -2.43, 39.45], [-8.67, 0.19, 38.12], [-7.47, -3.36, 37.3], [-8.82, -1.68, 36.47], [-7.17, 0.94, 35.15], [-8.7, -0.75, 34.27], [-7.33, -2.46, 33.49], [-8.53, 0.35, 32.29], [-7.26, -3.38, 31.42], [-9.34, -3.2, 29.05], [-10.16, 0.93, 53.01], [-11.65, -0.67, 52.06], [-10.31, -2.4, 51.37], [-11.56, 0.2, 49.98], [-10.37, -3.36, 49.2], [-11.73, -1.69, 48.38], [-10.09, 0.95, 47.06], [-11.64, -0.74, 46.24], [-10.3, -2.43, 45.42], [-11.56, 0.19, 44.08], [-10.37, -3.36, 43.26], [-11.72, -1.68, 42.44], [-10.09, 0.95, 41.1], [-11.64, -0.74, 40.28], [-10.3, -2.43, 39.45], [-11.56, 0.19, 38.12], [-10.37, -3.36, 37.3], [-11.72, -1.68, 36.47], [-10.1, 0.91, 35.14], [-11.62, -0.76, 34.28], [-10.31, -2.46, 33.49], [-11.44, 0.2, 32.14], [-10.79, -3.44, 31.46], [-10.93, -0.46, 29.58]], "largest_force_eV_per_A": 0.074}, "notes_on_the_results": {"warnings": ["The slab of Ag₂O₃ carries a field, by which its levels are put 0.20 eV lower at the interface than in its middle. The values are less sure for that.", "Alone, the slab of Ag₂O₃ has states deep in its gap, as a face that isn't fully reconstructed does. Its bare levels, the dipole and the work may therefore be far from a real surface's, and so may the line-up where the crystals hardly bond.", "Alone, the slab of FeAs₂ has states deep in its gap, as a face that isn't fully reconstructed does. Its bare levels, the dipole and the work may therefore be far from a real surface's, and so may the line-up where the crystals hardly bond.", "The joined cell has next to no gap in r²SCAN, so the offsets depend on how the states there are filled.", "The joined cell has rearranged, moving an atom of O in Ag₂O₃ by 2.9 Å and an atom of As in FeAs₂ by 2.2 Å, and another search could end elsewhere.", "The crystals have begun to react or mix, and the values include that. These atoms have lost at least half of their shortest bonds to their own crystal, and are bonded to the other: 1 O of Ag₂O₃ (from Ag to Fe), 3 O of Ag₂O₃ (from Ag to As), 1 As of FeAs₂ (from As to O) and 1 As of FeAs₂ (from Fe to O)."]}, "run_times": ["structure search with the learned potential PET-MAD and D3 (260 atoms): 643 s on 16 vCPUs (Intel Xeon).", "r²SCAN+rVV10 potentials and edges of a bulk crystal in our DFT code, 2 runs (6 to 10 atoms): 10 to 11 s each on 16 vCPUs (AMD EPYC, Intel Xeon).", "HSE06 band edges of a bulk crystal in our DFT code, 2 runs (6 to 10 atoms): 8 to 29 s each on 16 vCPUs (AMD EPYC, Intel Xeon).", "r²SCAN+rVV10 relaxation of a slab in our DFT code, 3 runs (120 to 260 atoms): 357 to 2,798 s each on 16 vCPUs (Intel Xeon).", "r²SCAN+rVV10 single point of a slab in our DFT code, 3 runs (120 to 260 atoms): 129 to 836 s each on 16 vCPUs (Intel Xeon)."]}